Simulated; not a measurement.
{"series": "Single impacts of H at 5 eV on amorphous SiO₂ with 1.4 free OH per nm², along the normal", "what_changes": "the aim", "about": "These values are gathered from the members' own records, and the series may have further members that aren't given here. A pair of members is compared in the methods that have both. The methods disagree on it if two put it in opposite orders, each by more than any stated margin, and it's otherwise too close to tell if one is within that margin. Signs are counted likewise. A percentage is null where the mean size is within the margin. Agreement between methods doesn't show that they're right.", "quantities": [{"quantity": "the share of its energy that the projectile takes away, in %", "methods_and_checks": ["Each value is from one trajectory of a neutral atom into a slab at rest, by Born–Oppenheimer dynamics in VASP in the functional that is named. It hasn't been checked against measurements. The periodic cells are small, which can change what leaves and the damage. Such cells were tested against much larger ones with Ar, on a learned potential. Where either cell lost an atom off its top, both lost as many in about 70%. The counts of broken bonds differed by 28% of their mean. Bonds are judged by distance."], "members": [{"member": "a point 0.1 Å from the highest Si atom", "note": "In r²SCAN: The H is reflected, and keeps 4.40 eV (88.0% of its energy). Nothing else leaves within 79 fs. No bond is left broken or new. Its own record lists a doubt.", "r²SCAN": 88.0}, {"member": "point 1 of an evenly scattered sequence", "note": "In r²SCAN: The H is reflected, and keeps 4.00 eV (80.0% of its energy). Nothing else leaves within 80 fs. No bond is left broken or new. Its own record lists a doubt.", "r²SCAN": 80.0}]}, {"quantity": "the projectile's greatest depth beneath the host's highest atom, in Å", "methods_and_checks": ["Each value is from one trajectory of a neutral atom into a slab at rest, by Born–Oppenheimer dynamics in VASP in the functional that is named. It hasn't been checked against measurements."], "members": [{"member": "a point 0.1 Å from the highest Si atom", "note": "Its own record lists a doubt.", "r²SCAN": -0.14}, {"member": "point 1 of an evenly scattered sequence", "note": "Its own record lists a doubt.", "r²SCAN": 0.05}]}, {"quantity": "the greatest kinetic energy of any of the slab's atoms, in eV", "methods_and_checks": ["Each value is from one trajectory of a neutral atom into a slab at rest, by Born–Oppenheimer dynamics in VASP in the functional that is named. It hasn't been checked against measurements."], "members": [{"member": "a point 0.1 Å from the highest Si atom", "note": "Its own record lists a doubt.", "r²SCAN": 0.22}, {"member": "point 1 of an evenly scattered sequence", "note": "Its own record lists a doubt.", "r²SCAN": 0.55}]}, {"quantity": "the potential energy at the step with the greatest force on the projectile, in eV", "methods_and_checks": ["Single points in VASP on structures from one r²SCAN trajectory for each member, counted from the slab at rest and the projectile far away. All the methods share those structures, and what an impact leaves is partly chance, so their agreement doesn't make a jump between members a trend. No such energy has been checked against a measurement."], "members": [{"member": "a point 0.1 Å from the highest Si atom", "note": "Its own record lists a doubt.", "r²SCAN": 4.4, "r²SCAN+rVV10": 4.38, "PBEsol": 4.21, "RPBE": 4.56}, {"member": "point 1 of an evenly scattered sequence", "note": "Its own record lists a doubt.", "r²SCAN": 3.77, "r²SCAN+rVV10": 3.73, "PBEsol": 3.53, "RPBE": 3.88}], "agreement": {"margin": 0.2, "all methods": {"on_each_member's_sign": {"agree": 2, "disagree": 0}, "on_each_pair's_order": {"agree": 1, "disagree": 0}}, "r²SCAN+rVV10 against r²SCAN": {"on_each_member's_sign": {"agree": 2, "disagree": 0}, "on_each_pair's_order": {"agree": 1, "disagree": 0}, "mean_difference": -0.03, "mean_absolute_difference_as_percent_of_the_mean_size": 0.7, "mean_absolute_difference_in_changes_between_members_as_percent_of_their_mean_size": 3.2}, "PBEsol against r²SCAN": {"on_each_member's_sign": {"agree": 2, "disagree": 0}, "on_each_pair's_order": {"agree": 1, "disagree": 0}, "mean_difference": -0.215, "mean_absolute_difference_as_percent_of_the_mean_size": 5.3, "mean_absolute_difference_in_changes_between_members_as_percent_of_their_mean_size": 7.9}, "RPBE against r²SCAN": {"on_each_member's_sign": {"agree": 2, "disagree": 0}, "on_each_pair's_order": {"agree": 1, "disagree": 0}, "mean_difference": 0.135, "mean_absolute_difference_as_percent_of_the_mean_size": 3.3, "mean_absolute_difference_in_changes_between_members_as_percent_of_their_mean_size": 7.9}}}]}